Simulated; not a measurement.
{"series": "Ordered monolayers: R–NH₂ → RNH₂*; bare tetragonal SrTiO₃(001), SrO-ended; 2.20 molecules per nm²", "what_changes": "the tail", "about": "These values are gathered from the members' own records, and the series may have further members that aren't given here. A pair of members is compared in the methods that have both. The methods disagree on it if two put it in opposite orders, each by more than any stated margin, and it's otherwise too close to tell if one is within that margin. Signs are counted likewise. A percentage is null where the mean size is within the margin. Agreement between methods doesn't show that they're right.", "quantities": [{"quantity": "the energy of the equation, per molecule, in eV", "methods_and_checks": ["Plane-wave PAW DFT in VASP 6.6.1, at 0 K with no vibrations. rev-vdW-DF2 relaxed the structures, and r²SCAN+rVV10, optB88-vdW and BEEF-vdW are single points on those. This slab is thin: with four more planes, one layer's change of work function grew by 0.29 eV (12%), and the energy moved by at most 0.05 eV (4%). These calculations missed our marks against measured monolayers, as their changes of work function are off by 69 to 87%, mostly too negative, and their energies are unchecked. A second, harder search of 55 random layers found a packing over 0.1 eV lower for 3 of them, by up to 0.3 eV (16%). It moved their changes of work function, which depend strongly on the packing, by about 0.14 eV (12%) on average, and by up to 1.6 eV."], "members": [{"member": "R = phenyl", "note": "Protons moved as it relaxed. In each cell the molecules have given 1 to the face, where by the equation they give none. The values are of the relaxed structure.", "rev-vdW-DF2": -1.17, "r²SCAN+rVV10": -1.32, "optB88-vdW": -1.37, "BEEF-vdW": -0.97}, {"member": "R = 1H,1H,2H,2H-perfluorodecyl", "rev-vdW-DF2": -1.37, "r²SCAN+rVV10": -1.58, "optB88-vdW": -1.85, "BEEF-vdW": -1.32}], "agreement": {"margin": 0.1, "all methods": {"on_each_member's_sign": {"agree": 2, "disagree": 0}, "on_each_pair's_order": {"agree": 1, "disagree": 0}}, "r²SCAN+rVV10 against rev-vdW-DF2": {"on_each_member's_sign": {"agree": 2, "disagree": 0}, "on_each_pair's_order": {"agree": 1, "disagree": 0}, "mean_difference": -0.18, "mean_absolute_difference_as_percent_of_the_mean_size": 14.2, "mean_absolute_difference_in_changes_between_members_as_percent_of_their_mean_size": 30.0}, "optB88-vdW against rev-vdW-DF2": {"on_each_member's_sign": {"agree": 2, "disagree": 0}, "on_each_pair's_order": {"agree": 1, "disagree": 0}, "mean_difference": -0.34, "mean_absolute_difference_as_percent_of_the_mean_size": 26.8, "mean_absolute_difference_in_changes_between_members_as_percent_of_their_mean_size": 140.0}, "BEEF-vdW against rev-vdW-DF2": {"on_each_member's_sign": {"agree": 2, "disagree": 0}, "on_each_pair's_order": {"agree": 1, "disagree": 0}, "mean_difference": 0.125, "mean_absolute_difference_as_percent_of_the_mean_size": 9.8, "mean_absolute_difference_in_changes_between_members_as_percent_of_their_mean_size": 75.0}}}, {"quantity": "the change of work function, in eV", "methods_and_checks": ["Plane-wave PAW DFT in VASP 6.6.1, at 0 K with no vibrations. rev-vdW-DF2 relaxed the structures, and r²SCAN+rVV10, optB88-vdW and BEEF-vdW are single points on those. This slab is thin: with four more planes, one layer's change of work function grew by 0.29 eV (12%), and the energy moved by at most 0.05 eV (4%). These calculations missed our marks against measured monolayers, as their changes of work function are off by 69 to 87%, mostly too negative, and their energies are unchecked. A second, harder search of 55 random layers found a packing over 0.1 eV lower for 3 of them, by up to 0.3 eV (16%). It moved their changes of work function, which depend strongly on the packing, by about 0.14 eV (12%) on average, and by up to 1.6 eV."], "members": [{"member": "R = phenyl", "note": "Protons moved as it relaxed. In each cell the molecules have given 1 to the face, where by the equation they give none. The values are of the relaxed structure.", "rev-vdW-DF2": 0.94, "r²SCAN+rVV10": 1.04, "optB88-vdW": 0.95, "BEEF-vdW": 0.99}, {"member": "R = 1H,1H,2H,2H-perfluorodecyl", "rev-vdW-DF2": -0.25, "r²SCAN+rVV10": -0.2, "optB88-vdW": -0.25, "BEEF-vdW": -0.26}], "agreement": {"margin": 0.3, "all methods": {"on_each_member's_sign": {"agree": 1, "disagree": 0, "too_close_to_tell": 1}, "on_each_pair's_order": {"agree": 1, "disagree": 0}}, "r²SCAN+rVV10 against rev-vdW-DF2": {"on_each_member's_sign": {"agree": 1, "disagree": 0, "too_close_to_tell": 1}, "on_each_pair's_order": {"agree": 1, "disagree": 0}, "mean_difference": 0.075, "mean_absolute_difference_as_percent_of_the_mean_size": 12.6, "mean_absolute_difference_in_changes_between_members_as_percent_of_their_mean_size": 4.2}, "optB88-vdW against rev-vdW-DF2": {"on_each_member's_sign": {"agree": 1, "disagree": 0, "too_close_to_tell": 1}, "on_each_pair's_order": {"agree": 1, "disagree": 0}, "mean_difference": 0.005, "mean_absolute_difference_as_percent_of_the_mean_size": 0.8, "mean_absolute_difference_in_changes_between_members_as_percent_of_their_mean_size": 0.8}, "BEEF-vdW against rev-vdW-DF2": {"on_each_member's_sign": {"agree": 1, "disagree": 0, "too_close_to_tell": 1}, "on_each_pair's_order": {"agree": 1, "disagree": 0}, "mean_difference": 0.02, "mean_absolute_difference_as_percent_of_the_mean_size": 5.0, "mean_absolute_difference_in_changes_between_members_as_percent_of_their_mean_size": 5.0}}}]}